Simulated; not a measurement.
{"formula": "In6PoO12", "space_group": "R-3", "property": "Bader charges", "method": {"name": "r²SCAN, with Bader's analysis of the density", "program": "our DFT code", "known_error": "In our tests on over 100 crystals, our DFT code's and VASP's mean charges of an element differed by 0.01 e in the median, and by about 0.3 e at most, in perchlorates, where our DFT code's match a calculation with all the electrons."}, "notes": ["Sites are numbered by element in the order of the structure's list, and are given only where an element's atoms differ by 0.05 e or more.", "A Bader charge is not an oxidation state: in a salt it's usually smaller, and in an alloy it also counts how the atoms share the space.", "Our own script averages the atoms' charges, and gives any maximum of the density on a bond between two like atoms of a non-metal or metalloid to those atoms.", "The values leave out spin–orbit coupling.", "The remaining notes are on the crystal's structure and ground state.", "Nearly all the compounds of Po from which the hull is built are copies of like elements' compounds, so a missing competing phase is likelier than usual.", "The gap of an oxide of Zn, Cd, In or tetravalent Sn in r²SCAN is often half the real one."], "values": {"mean_charges_e": {"In": 1.99, "Po": 3.02, "O": -1.25}, "charges_of_unlike_sites_e": {"O1": -1.28, "O2": -1.21}, "mean_basin_volumes_Å3": {"In": 11.9, "Po": 11.8, "O": 13.1}}, "structure": {"cell": {"a": 9.601, "c": 9.057}, "sites": [["In", "18f", 0.0317, 0.2476, 0.6418], ["Po", "3a", 0, 0, 0], ["O", "18f", 0.0205, 0.2177, 0.3941], ["O", "18f", 0.0218, 0.1905, 0.8804]], "relaxed_in": "r²SCAN", "starting_structure": "a guess, made by putting other elements into another crystal's structure, with its cell estimated from like compounds, by learned potentials and a fit to DFT's volumes"}, "ground_state": {"method": "r²SCAN", "program": "our DFT code", "energy_above_hull_meV_per_atom": 30, "magnetic_order": "none"}, "run_times": {"this_property": ["Our DFT code, r²SCAN single point with Bader charges (19 atoms, 160 k-points): 42 s on 4 vCPUs (Intel Xeon)."]}}